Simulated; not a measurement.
{"formula": "Y3CmS6", "space_group": "P2_1/m", "property": "orbital make-up of the electronic states", "method": {"name": "r²SCAN, with Löwdin's projections of the states", "program": "our DFT code", "known_error": "In our tests on 61 crystals, our DFT code and VASP agreed within 0.05 eV on a centre and 1 point on a share nine times in ten, but another choice of orbitals often changes a share by 10 to 60% of itself, and typically moves a centre by 0.1 eV, or by 0.3 for an early metal's d and 0.7 for a metal's p."}, "notes": ["Our DFT code projects the states on free atoms' orbitals, made orthogonal by Löwdin's method, and our own script averages over energy, so counts and shares are approximate.", "A shell's centre is the mean energy of the middle 80% of its filled states, over all its element's atoms, and its marks are the means around their 10% and 90% points. Its count includes its share of the bonds, so a formally empty shell has one too.", "In reality the 5f states of Cm are much changed by spin–orbit coupling and by correlation, which are left out, so their figures are only a rough guide.", "The shares of the highest filled and the lowest empty state are means over any states that are degenerate with them. Those within 0.3 eV can differ, since a flatter band nearby can outweigh that state.", "The rest of the states lies in shells that aren't named, such as most elements' outer s, or in no orbital, as between the atoms. Most metals' empty p shells aren't projected on, so their neighbours' counts and shares take in part of that weight.", "The d shells of Y and Cm are wide enough to take in part of the neighbours' states, so their weight in the filled states can be too high.", "The remaining notes are on the crystal's structure and ground state.", "Nearly all the compounds of Cm from which the hull is built are copies of like elements' compounds, so a missing competing phase is likelier than usual.", "The gap in r²SCAN is typically 20 to 30% too narrow, by our tests.", "r²SCAN can choose the wrong magnetic order, or give one to a crystal that really has none."], "values": {"filled_shells": {"Y 4d": {"electrons_per_atom": 1.7, "centre_eV": null, "lower_mark_eV": null, "upper_mark_eV": -1.2}, "Cm 6d": {"electrons_per_atom": 1.8, "centre_eV": null, "lower_mark_eV": null, "upper_mark_eV": -1.1}, "Cm 5f": {"electrons_per_atom": 7.1, "centre_eV": -2.72, "lower_mark_eV": -3.1, "upper_mark_eV": -2.0}, "S 3p": {"electrons_per_atom": 4.7, "centre_eV": -2.17, "lower_mark_eV": -3.6, "upper_mark_eV": -0.9}}, "shares_within_0.3_eV_of_the_valence_band_top_percent": {"S 3p": 91, "Y 4d": 3, "Cm 5f": 2, "Cm 6d": 1, "the rest": 3}, "shares_within_0.3_eV_of_the_conduction_band_bottom_percent": {"Y 4d": 46, "Cm 6d": 34, "S 3p": 11, "Cm 5f": 4, "the rest": 6}, "shares_of_the_highest_filled_state_percent": {"S 3p": 96, "Cm 5f": 1, "the rest": 3}, "shares_of_the_lowest_empty_state_percent": {"Y 4d": 47, "Cm 6d": 33, "S 3p": 12, "Cm 5f": 2, "the rest": 6}}, "structure": {"cell": {"a": 11.057, "b": 3.974, "c": 11.326, "beta": 108.68}, "sites": [["Y", "2e", 0.0634, 0.25, 0.1679], ["Y", "2e", 0.3387, 0.25, 0.9148], ["Y", "2e", 0.8186, 0.25, 0.4972], ["Cm", "2e", 0.4533, 0.25, 0.3077], ["S", "2e", 0.0229, 0.25, 0.388], ["S", "2e", 0.1032, 0.25, 0.9388], ["S", "2e", 0.3866, 0.25, 0.5375], ["S", "2e", 0.5818, 0.25, 0.904], ["S", "2e", 0.6933, 0.25, 0.2491], ["S", "2e", 0.7597, 0.25, 0.7254]], "relaxed_in": "r²SCAN", "starting_structure": "a guess, made by putting other elements into another crystal's structure, with its cell estimated from like compounds, by learned potentials and a fit to DFT's volumes"}, "ground_state": {"method": "r²SCAN", "program": "our DFT code", "energy_above_hull_meV_per_atom": 0, "magnetic_order": "antiferromagnetic"}, "notes_on_the_results": {"notes": ["Part of Y 4d lies far down, among the s bands, which pull its lower mark down to −11.8 eV, and can pull its centre too, which comes out at −3.48 eV, so neither is given as a value.", "Part of Cm 6d lies far down, among the s bands, which pull its lower mark down to −11.8 eV, and can pull its centre too, which comes out at −3.90 eV, so neither is given as a value.", "Energies are from the valence-band top, and states are counted down to −12 eV, or −17 for Y 4d, Cm 6d and S 3p. A shell may have gaps between its marks, so its centre is a mean and needn't be a level. Weight in a distant band can pull a mark far out, and the centre too."]}, "run_times": {"this_property": ["Our DFT code, r²SCAN single point with density of states (20 atoms, 63 k-points, 504-point k-mesh for the density of states, spin-polarised): 5.9 min on 16 vCPUs (Intel Xeon)."]}}